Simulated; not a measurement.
{"series": "Selective deposition: Ru(tmm)(CO)₃ [tricarbonyl(trimethylenemethane)ruthenium] on a layer of SiMe₂(NMe₂)₂ [bis(dimethylamino)dimethylsilane] on each surface", "what_changes": "the surface", "about": "These values are gathered from the members' own records, and the series may have further members that aren't given here. A pair of members is compared in the methods that have both. The methods disagree on it if two put it in opposite orders, each by more than any stated margin, and it's otherwise too close to tell if one is within that margin. Signs are counted likewise. A percentage is null where the mean size is within the margin. Agreement between methods doesn't show that they're right.", "quantities": [{"quantity": "the whole precursor's adsorption energy on the full layer, in eV", "methods_and_checks": ["Plane-wave PAW DFT on slabs in the DFT code. Learned potentials proposed the structures, r²SCAN+rVV10 converged them, and any other method is a single point on those. Energies have no zero-point terms. Each member has the fastest of its searched reactions, by transition-state theory at 250 °C and 10 Pa, so the sort can change along the series. A product can fall back until its by-product leaves, or until a further step uses it up, which is assumed to take a second. An H atom that splits off an arriving molecule on a metal is assumed not to return. The layer is one packing in a small periodic cell, on an ideal slab, and a missing molecule repeats in every cell. A real layer has a range of gaps, and boundaries and dirt, and can spread aside to make room. A co-reactant can also change it, as by hydrolysing a silane's remaining ligands. So these numbers don't say whether a real film grows. No barrier in a layer has been checked against a measurement. Forty cases on layers were searched again, from another seed and with twice the effort. In r²SCAN+rVV10, 76 bound states moved by 0.06 eV on average (5% of the binding), and three were lower by 0.2 to 0.9 eV. 126 reactions' tops moved by 0.15 eV (13% of their mean distance from the gas's level): 12 were lower by 0.2 to 1.3 eV, and 14 higher by 0.2 to 1.0. So the fastest rate at 250 °C moved over a hundredfold on 17 of 75 faces. Both searches share their potentials and their rules for sites, and can miss the same path. These are calculated steps on ideal slabs, and no forecast of whether or where a film grows, even where the methods agree. A rule that we built on such steps called 22 of 50 published cases of selective deposition rightly (44%), where always saying “no selectivity” gets 25."], "members": [{"member": "Cu₂O(100) with 5.6 bridging OH per nm² (a model of copper's native oxide)", "r²SCAN+rVV10": -0.71, "rev-vdW-DF2": -0.5, "optB88-vdW": -0.76, "HSE06-D3(BJ)": -0.71}, {"member": "amorphous Al₂O₃ with 7.2 OH per nm²", "r²SCAN+rVV10": -0.55, "rev-vdW-DF2": -0.49, "optB88-vdW": -0.72, "HSE06-D3(BJ)": -0.57, "ωB97M-V": -0.6}, {"member": "amorphous HfO₂ with 6.7 OH per nm²", "rev-vdW-DF2": -0.39, "optB88-vdW": -0.7, "HSE06-D3(BJ)": -0.61, "ωB97M-V": -0.63}, {"member": "amorphous MoO₃ with 4.1 OH per nm² (a model of molybdenum's native oxide)", "r²SCAN+rVV10": -0.56, "rev-vdW-DF2": -0.44, "optB88-vdW": -0.76}, {"member": "amorphous Ta₂O₅ with 4.7 OH per nm²", "r²SCAN+rVV10": -0.44, "rev-vdW-DF2": -0.37, "optB88-vdW": -0.58, "HSE06-D3(BJ)": -0.44}, {"member": "amorphous TiO₂ with 4.1 OH per nm²", "r²SCAN+rVV10": -0.62, "rev-vdW-DF2": -0.5, "optB88-vdW": -0.79, "HSE06-D3(BJ)": -0.67}, {"member": "bare C54-TiSi₂(001)", "r²SCAN+rVV10": -1.65, "rev-vdW-DF2": -1.4, "optB88-vdW": -1.43}, {"member": "bare Mo(110)", "note": "It binds more strongly beyond a barrier to its entry.", "r²SCAN+rVV10": -0.48, "rev-vdW-DF2": -0.38, "optB88-vdW": -0.6}, {"member": "bare Pt(111)", "r²SCAN+rVV10": -2.28, "rev-vdW-DF2": -1.62, "optB88-vdW": -1.62}, {"member": "bare Ru(0001)", "r²SCAN+rVV10": -0.51, "rev-vdW-DF2": -0.39, "optB88-vdW": -0.63}, {"member": "bare TiN(100)", "r²SCAN+rVV10": -0.77, "rev-vdW-DF2": -0.59, "optB88-vdW": -0.85}, {"member": "methylated amorphous SiO₂ (a model of SiOCH), with 2.8 Si–CH₃ and 1.4 OH per nm²", "r²SCAN+rVV10": -0.59, "rev-vdW-DF2": -0.53, "optB88-vdW": -0.8, "HSE06-D3(BJ)": -0.67, "ωB97M-V": -0.62}, {"member": "β-Si₃N₄(0001) with 6.0 OH and 6.0 NH per nm²", "r²SCAN+rVV10": -0.37, "rev-vdW-DF2": -0.35, "optB88-vdW": -0.57, "HSE06-D3(BJ)": -0.46, "ωB97M-V": -0.42}]}, {"quantity": "the energy of the fastest reaction's top on the full layer, from the reactants, in eV", "methods_and_checks": ["Plane-wave PAW DFT on slabs in the DFT code. Learned potentials proposed the structures, r²SCAN+rVV10 converged them, and any other method is a single point on those. Energies have no zero-point terms. Each member has the fastest of its searched reactions, by transition-state theory at 250 °C and 10 Pa, so the sort can change along the series. A product can fall back until its by-product leaves, or until a further step uses it up, which is assumed to take a second. An H atom that splits off an arriving molecule on a metal is assumed not to return. The layer is one packing in a small periodic cell, on an ideal slab, and a missing molecule repeats in every cell. A real layer has a range of gaps, and boundaries and dirt, and can spread aside to make room. A co-reactant can also change it, as by hydrolysing a silane's remaining ligands. So these numbers don't say whether a real film grows. No barrier in a layer has been checked against a measurement. Forty cases on layers were searched again, from another seed and with twice the effort. In r²SCAN+rVV10, 76 bound states moved by 0.06 eV on average (5% of the binding), and three were lower by 0.2 to 0.9 eV. 126 reactions' tops moved by 0.15 eV (13% of their mean distance from the gas's level): 12 were lower by 0.2 to 1.3 eV, and 14 higher by 0.2 to 1.0. So the fastest rate at 250 °C moved over a hundredfold on 17 of 75 faces. Both searches share their potentials and their rules for sites, and can miss the same path. These are calculated steps on ideal slabs, and no forecast of whether or where a film grows, even where the methods agree. A rule that we built on such steps called 22 of 50 published cases of selective deposition rightly (44%), where always saying “no selectivity” gets 25."], "members": [{"member": "Cu₂O(100) with 5.6 bridging OH per nm² (a model of copper's native oxide)", "note": "Ru(tmm)(CO)₃ → Ru(tmm)(CO)₂* + CO.", "r²SCAN+rVV10": 0.91, "rev-vdW-DF2": 1.37, "optB88-vdW": 1.05, "HSE06-D3(BJ)": 1.33}, {"member": "amorphous Al₂O₃ with 7.2 OH per nm²", "note": "[C₄H₁₂NSi]* + Ru(tmm)(CO)₃ → [C₄H₁₂NSi]Ru(tmm)(CO)₂* + CO, where the inhibitor's group is in square brackets.", "r²SCAN+rVV10": 1.55, "rev-vdW-DF2": 1.58, "optB88-vdW": 1.31, "HSE06-D3(BJ)": 1.57, "ωB97M-V": 1.38}, {"member": "amorphous HfO₂ with 6.7 OH per nm²", "note": "Ru(tmm)(CO)₃ → Ru(tmm)(CO)₂* + CO.", "r²SCAN+rVV10": 1.48, "rev-vdW-DF2": 1.72, "optB88-vdW": 1.26, "HSE06-D3(BJ)": 1.38, "ωB97M-V": 1.06}, {"member": "amorphous MoO₃ with 4.1 OH per nm² (a model of molybdenum's native oxide)", "note": "[C₄H₁₂NSi]* + Ru(tmm)(CO)₃ → [C₄H₁₂NSi]Ru(tmm)(CO)₂* + CO, where the inhibitor's group is in square brackets.", "r²SCAN+rVV10": 1.25, "rev-vdW-DF2": 1.27, "optB88-vdW": 0.99, "HSE06-D3(BJ)": 1.28}, {"member": "amorphous Ta₂O₅ with 4.7 OH per nm²", "note": "[C₄H₁₂NSi]* + Ru(tmm)(CO)₃ → [C₄H₁₂NSi]Ru(tmm)(CO)₂* + CO, where the inhibitor's group is in square brackets.", "r²SCAN+rVV10": 1.39, "rev-vdW-DF2": 1.48, "optB88-vdW": 1.15, "HSE06-D3(BJ)": 1.49}, {"member": "amorphous TiO₂ with 4.1 OH per nm²", "note": "O–H* + Ru(tmm)(CO)₃ → O–Ru(CO)₃(tmm·H)*.", "r²SCAN+rVV10": 0.91, "rev-vdW-DF2": 1.03, "optB88-vdW": 0.7, "HSE06-D3(BJ)": 0.91}, {"member": "bare C54-TiSi₂(001)", "note": "[C₂H₆N]* + Ru(tmm)(CO)₃ → [C₂H₆N]Ru(tmm)(CO)₂* + CO, where the inhibitor's group is in square brackets. Its top is a constrained structure, and no saddle. The path was still rising at its top, so the true one may be higher, unless that rise was only the springs' strain.", "r²SCAN+rVV10": 2.45, "rev-vdW-DF2": 2.52, "optB88-vdW": 2.36}, {"member": "bare Mo(110)", "note": "Ru(tmm)(CO)₃ → C₇H₅O₃Ru* + H*, by C–H scission. Somewhere on its path inhibitors have moved across the face, with no barrier calculated for that.", "rev-vdW-DF2": -0.28, "optB88-vdW": -0.31}, {"member": "bare Pt(111)", "note": "Ru(tmm)(CO)₃ → Ru(tmm)(CO)₂* + CO*.", "r²SCAN+rVV10": -2.27, "rev-vdW-DF2": -1.6, "optB88-vdW": -1.6}, {"member": "bare Ru(0001)", "note": "Ru(tmm)(CO)₃ → C₇H₅O₃Ru* + H*, by C–H scission. Somewhere on its path inhibitors have moved across the face, with no barrier calculated for that.", "r²SCAN+rVV10": 0.32, "rev-vdW-DF2": 0.67, "optB88-vdW": 0.6}, {"member": "bare TiN(100)", "note": "[C₂H₆N]* + Ru(tmm)(CO)₃ → [C₂H₆N]Ru(tmm)(CO)₂* + CO, where the inhibitor's group is in square brackets. Somewhere on its path other bonds changed too, or an inhibitor was pushed up.", "rev-vdW-DF2": 1.05, "optB88-vdW": 0.74}, {"member": "methylated amorphous SiO₂ (a model of SiOCH), with 2.8 Si–CH₃ and 1.4 OH per nm²", "note": "O–H* + Ru(tmm)(CO)₃ → O–Ru(CO)₃(tmm·H)*.", "r²SCAN+rVV10": 0.71, "rev-vdW-DF2": 0.77, "optB88-vdW": 0.46, "HSE06-D3(BJ)": 0.77, "ωB97M-V": 0.84}, {"member": "β-Si₃N₄(0001) with 6.0 OH and 6.0 NH per nm²", "note": "[C₄H₁₂NSi]* + Ru(tmm)(CO)₃ → [C₄H₁₂NSi]Ru(tmm)(CO)₂* + CO, where the inhibitor's group is in square brackets.", "r²SCAN+rVV10": 1.52, "rev-vdW-DF2": 1.52, "optB88-vdW": 1.26, "HSE06-D3(BJ)": 1.54, "ωB97M-V": 1.42}]}, {"quantity": "the whole precursor's adsorption energy on the layer with one molecule missing, in eV", "methods_and_checks": ["Plane-wave PAW DFT on slabs in the DFT code. Learned potentials proposed the structures, r²SCAN+rVV10 converged them, and any other method is a single point on those. Energies have no zero-point terms. Each member has the fastest of its searched reactions, by transition-state theory at 250 °C and 10 Pa, so the sort can change along the series. A product can fall back until its by-product leaves, or until a further step uses it up, which is assumed to take a second. An H atom that splits off an arriving molecule on a metal is assumed not to return. The layer is one packing in a small periodic cell, on an ideal slab, and a missing molecule repeats in every cell. A real layer has a range of gaps, and boundaries and dirt, and can spread aside to make room. A co-reactant can also change it, as by hydrolysing a silane's remaining ligands. So these numbers don't say whether a real film grows. No barrier in a layer has been checked against a measurement. Forty cases on layers were searched again, from another seed and with twice the effort. In r²SCAN+rVV10, 76 bound states moved by 0.06 eV on average (5% of the binding), and three were lower by 0.2 to 0.9 eV. 126 reactions' tops moved by 0.15 eV (13% of their mean distance from the gas's level): 12 were lower by 0.2 to 1.3 eV, and 14 higher by 0.2 to 1.0. So the fastest rate at 250 °C moved over a hundredfold on 17 of 75 faces. Both searches share their potentials and their rules for sites, and can miss the same path. These are calculated steps on ideal slabs, and no forecast of whether or where a film grows, even where the methods agree. A rule that we built on such steps called 22 of 50 published cases of selective deposition rightly (44%), where always saying “no selectivity” gets 25."], "members": [{"member": "Cu₂O(100) with 5.6 bridging OH per nm² (a model of copper's native oxide)", "r²SCAN+rVV10": -0.78, "rev-vdW-DF2": -0.57, "HSE06-D3(BJ)": -0.78}, {"member": "amorphous Al₂O₃ with 7.2 OH per nm²", "r²SCAN+rVV10": -0.81, "rev-vdW-DF2": -0.68, "optB88-vdW": -0.97, "HSE06-D3(BJ)": -0.84, "ωB97M-V": -0.87}, {"member": "amorphous HfO₂ with 6.7 OH per nm²", "r²SCAN+rVV10": -0.92, "rev-vdW-DF2": -0.75, "optB88-vdW": -1.05, "HSE06-D3(BJ)": -1.06, "ωB97M-V": -0.97}, {"member": "amorphous MoO₃ with 4.1 OH per nm² (a model of molybdenum's native oxide)", "r²SCAN+rVV10": -0.87, "rev-vdW-DF2": -0.77, "optB88-vdW": -1.15, "HSE06-D3(BJ)": -0.97}, {"member": "amorphous Ta₂O₅ with 4.7 OH per nm²", "r²SCAN+rVV10": -0.53, "rev-vdW-DF2": -0.41, "optB88-vdW": -0.7, "HSE06-D3(BJ)": -0.56, "ωB97M-V": -0.56}, {"member": "amorphous TiO₂ with 4.1 OH per nm²", "r²SCAN+rVV10": -0.78, "rev-vdW-DF2": -0.61, "optB88-vdW": -0.94, "HSE06-D3(BJ)": -0.88, "ωB97M-V": -0.87}, {"member": "bare C54-TiSi₂(001)", "r²SCAN+rVV10": -3.15, "rev-vdW-DF2": -2.85, "optB88-vdW": -2.88}, {"member": "bare Mo(110)", "r²SCAN+rVV10": -5.38, "rev-vdW-DF2": -4.83, "optB88-vdW": -4.65}, {"member": "bare Pt(111)", "r²SCAN+rVV10": -4.04, "rev-vdW-DF2": -3.35, "optB88-vdW": -3.42}, {"member": "bare Ru(0001)", "r²SCAN+rVV10": -3.38, "rev-vdW-DF2": -2.74, "optB88-vdW": -2.5}, {"member": "bare TiN(100)", "r²SCAN+rVV10": -0.95, "rev-vdW-DF2": -0.72, "optB88-vdW": -0.96}, {"member": "β-Si₃N₄(0001) with 6.0 OH and 6.0 NH per nm²", "r²SCAN+rVV10": -0.7, "rev-vdW-DF2": -0.65, "optB88-vdW": -0.92, "HSE06-D3(BJ)": -0.8, "ωB97M-V": -0.77}]}, {"quantity": "the energy of the fastest reaction's top on the layer with one molecule missing, from the reactants, in eV", "methods_and_checks": ["Plane-wave PAW DFT on slabs in the DFT code. Learned potentials proposed the structures, r²SCAN+rVV10 converged them, and any other method is a single point on those. Energies have no zero-point terms. Each member has the fastest of its searched reactions, by transition-state theory at 250 °C and 10 Pa, so the sort can change along the series. A product can fall back until its by-product leaves, or until a further step uses it up, which is assumed to take a second. An H atom that splits off an arriving molecule on a metal is assumed not to return. The layer is one packing in a small periodic cell, on an ideal slab, and a missing molecule repeats in every cell. A real layer has a range of gaps, and boundaries and dirt, and can spread aside to make room. A co-reactant can also change it, as by hydrolysing a silane's remaining ligands. So these numbers don't say whether a real film grows. No barrier in a layer has been checked against a measurement. Forty cases on layers were searched again, from another seed and with twice the effort. In r²SCAN+rVV10, 76 bound states moved by 0.06 eV on average (5% of the binding), and three were lower by 0.2 to 0.9 eV. 126 reactions' tops moved by 0.15 eV (13% of their mean distance from the gas's level): 12 were lower by 0.2 to 1.3 eV, and 14 higher by 0.2 to 1.0. So the fastest rate at 250 °C moved over a hundredfold on 17 of 75 faces. Both searches share their potentials and their rules for sites, and can miss the same path. These are calculated steps on ideal slabs, and no forecast of whether or where a film grows, even where the methods agree. A rule that we built on such steps called 22 of 50 published cases of selective deposition rightly (44%), where always saying “no selectivity” gets 25."], "members": [{"member": "Cu₂O(100) with 5.6 bridging OH per nm² (a model of copper's native oxide)", "note": "Ru(tmm)(CO)₃ → Ru(tmm)(CO)₂* + CO.", "r²SCAN+rVV10": 0.46, "rev-vdW-DF2": 0.75, "optB88-vdW": 0.46, "HSE06-D3(BJ)": 0.77}, {"member": "amorphous Al₂O₃ with 7.2 OH per nm²", "note": "Ru(tmm)(CO)₃ → Ru(tmm)(CO)₂* + CO.", "r²SCAN+rVV10": 0.85, "rev-vdW-DF2": 0.88, "optB88-vdW": 0.57, "HSE06-D3(BJ)": 0.84}, {"member": "amorphous HfO₂ with 6.7 OH per nm²", "note": "Ru(tmm)(CO)₃ → Ru(tmm)(CO)₂* + CO.", "r²SCAN+rVV10": 0.81, "rev-vdW-DF2": 1.07, "optB88-vdW": 0.62, "HSE06-D3(BJ)": 0.7, "ωB97M-V": 0.75}, {"member": "amorphous MoO₃ with 4.1 OH per nm² (a model of molybdenum's native oxide)", "note": "O–H* + Ru(tmm)(CO)₃ → O–Ru(CO)₃(tmm·H)*. Somewhere on its path other bonds changed too, or an inhibitor was pushed up.", "r²SCAN+rVV10": 0.49, "rev-vdW-DF2": 0.63, "optB88-vdW": 0.26, "HSE06-D3(BJ)": 0.45}, {"member": "amorphous Ta₂O₅ with 4.7 OH per nm²", "note": "O–H* + Ru(tmm)(CO)₃ → O–Ru(CO)₃(tmm·H)*. Its top is a constrained structure, and no saddle.", "r²SCAN+rVV10": 0.69, "rev-vdW-DF2": 0.71, "optB88-vdW": 0.48, "HSE06-D3(BJ)": 0.68, "ωB97M-V": 0.73}, {"member": "amorphous TiO₂ with 4.1 OH per nm²", "note": "O–H* + Ru(tmm)(CO)₃ → O–Ru(CO)₃(tmm·H)*.", "r²SCAN+rVV10": 0.42, "rev-vdW-DF2": 0.48, "optB88-vdW": 0.18, "HSE06-D3(BJ)": 0.4, "ωB97M-V": 0.6}, {"member": "bare C54-TiSi₂(001)", "note": "Ru(tmm)(CO)₃ → Ru(CO)₃* + tmm*. It's taken to have no barrier, which DFT didn't test. Somewhere on its path other bonds changed too, or an inhibitor was pushed up."}, {"member": "bare Mo(110)", "note": "Ru(tmm)(CO)₃ → Ru(tmm)(CO)₂* + CO*. Somewhere on its path inhibitors have moved across the face, with no barrier calculated for that.", "r²SCAN+rVV10": -5.0, "rev-vdW-DF2": -4.46, "optB88-vdW": -4.34}, {"member": "bare Pt(111)", "note": "Ru(tmm)(CO)₃ → Ru(tmm)(CO)₂* + CO*.", "r²SCAN+rVV10": -3.78, "rev-vdW-DF2": -3.05, "optB88-vdW": -3.12}, {"member": "bare Ru(0001)", "note": "Ru(tmm)(CO)₃ → Ru(tmm)(CO)₂* + CO*. Its top is a constrained structure, and no saddle.", "r²SCAN+rVV10": -3.3, "rev-vdW-DF2": -2.7, "optB88-vdW": -2.62}, {"member": "bare TiN(100)", "note": "No further reaction was searched, since in the learned potential the precursor reacts freely with the face itself. The products of scission of its Ru–CO bond didn't keep their bonds as DFT relaxed them."}, {"member": "β-Si₃N₄(0001) with 6.0 OH and 6.0 NH per nm²", "note": "Ru(tmm)(CO)₃ → Ru(tmm)(CO)₂* + CO.", "r²SCAN+rVV10": 0.99, "rev-vdW-DF2": 1.08, "optB88-vdW": 0.68, "HSE06-D3(BJ)": 0.97, "ωB97M-V": 0.8}]}]}